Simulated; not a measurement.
{"material": "amorphous As₁₆Sb₁₃S₅₉.₆Te₁₁.₄", "family": "chalcogenide glasses", "design": {"Ge": 0, "As": 16, "Sb": 13, "Si": 0, "Ga": 0, "chalcogens": {"S": 84, "Te": 16}}, "nominal_atomic_percent": {"As": 16, "Sb": 13, "S": 59.64, "Te": 11.36}, "method": "One small cell of this glass. Two learned potentials were used, both NEPs fitted to r²SCAN-D3. The second is the first, fitted further with 1,739 structures of Sb with S, Se or Te. The second quenched this cell from the melt, at the density of its own larger glasses. The first's quench, which is also among the runs, only gave the glass's own record its density. r²SCAN-D3 in the DFT code relaxed the atoms without spin, with the volume held, and HSE06 was run on the result. A gap lies between a cell's highest filled and lowest empty levels at Γ. The gap without tail states leaves about four orbitals per hundred atoms out of each band. The formation energy is from the elements' crystals, with no correction. The quench is many orders of magnitude faster than any real melt's, and the glass has no hydrogen or pores, so a deposited film may be denser or lighter. This composition may crystallise or unmix when it is really melted. The potentials' structures are approximate, which can leave the gaps a little too narrow, and the second's haven't been compared with measurements. No glass with Sb and without Ge was compared with measurements.", "check_against_measurements": "None of these values has been checked against measurements.", "atoms_in_the_cell": {"As": 14, "S": 49, "Sb": 10, "Te": 9}, "shows_crystalline_order": false, "formation_energy_ev_per_atom": -0.052, "r2scan_gap_ev": null, "r2scan_gap_without_tail_states_ev": 1.833, "hse06_gap_ev": null, "hse06_gap_without_tail_states_ev": 2.344, "relaxation": {"converged": true, "largest_force_left_ev_per_angstrom": 0.023}, "structure_from_the_learned_potential": {"cubic_cell_side_angstrom": 13.046, "positions_angstrom": {"As": [[5.861, 12.609, 12.651], [9.422, 0.924, 7.76], [9.082, 4.757, 10.834], [7.924, 9.988, 4.365], [1.838, 7.395, 9.168], [1.029, 6.782, 12.165], [12.494, 12.069, 8.556], [9.365, 5.104, 8.251], [4.621, 2.098, 0.896], [6.034, 6.333, 10.322], [6.501, 1.488, 5.578], [7.622, 4.844, 4.539], [1.959, 3.212, 2.638], [0.459, 2.28, 5.714]], "S": [[3.705, 1.037, 6.849], [12.797, 9.978, 9.503], [6.888, 9.589, 10.717], [5.523, 4.686, 3.669], [0.105, 11.404, 6.513], [0.643, 5.654, 1.073], [7.925, 8.877, 2.343], [4.081, 11.211, 12.633], [4.605, 8.667, 8.254], [8.533, 0.985, 0.027], [1.608, 11.222, 2.534], [11.49, 9.939, 11.069], [8.711, 5.837, 2.724], [3.297, 6.351, 11.951], [8.266, 8.148, 5.602], [13.015, 3.232, 3.731], [1.027, 8.194, 7.239], [11.372, 0.661, 2.074], [11.676, 7.644, 4.659], [1.497, 8.868, 12.952], [3.252, 9.855, 5.389], [8.126, 6.707, 11.316], [3.215, 9.151, 9.688], [8.505, 1.433, 9.746], [3.42, 2.521, 5.47], [11.054, 6.946, 12.652], [6.315, 11.381, 9.917], [7.64, 12.916, 6.699], [11.233, 5.261, 11.463], [1.9, 6.255, 4.361], [0.653, 4.608, 9.43], [3.622, 5.072, 0.499], [11.655, 3.238, 6.695], [7.108, 10.295, 1.073], [10.228, 11.895, 8.297], [9.24, 4.304, 1.513], [3.37, 5.904, 8.317], [9.995, 10.761, 4.516], [6.621, 3.15, 7.101], [11.799, 6.384, 1.431], [11.656, 0.509, 11.422], [4.83, 1.379, 11.799], [1.976, 4.438, 7.853], [3.886, 8.267, 2.494], [5.847, 4.196, 10.637], [5.638, 0.309, 1.786], [11.621, 10.018, 1.551], [2.992, 1.472, 3.755], [10.891, 6.675, 8.239]], "Sb": [[0.604, 8.946, 2.398], [3.902, 7.51, 4.901], [3.898, 10.662, 3.157], [11.661, 2.243, 0.178], [0.075, 6.224, 6.1], [5.37, 9.121, 12.666], [9.328, 12.603, 11.147], [10.52, 8.964, 6.351], [5.771, 5.932, 1.509], [12.945, 10.995, 12.797]], "Te": [[12.094, 2.764, 9.05], [5.606, 10.806, 7.621], [4.978, 2.243, 8.636], [7.181, 6.529, 7.899], [1.434, 1.778, 0.478], [8.562, 2.367, 4.198], [7.049, 3.602, 0.526], [9.308, 12.496, 1.725], [12.092, 0.01, 5.127]]}}, "structure_relaxed_by_dft": {"cubic_cell_side_angstrom": 13.046, "positions_angstrom": {"As": [[6.25, 12.471, 12.732], [9.229, 0.834, 7.585], [9.159, 5.36, 10.206], [7.765, 9.503, 3.233], [0.896, 7.642, 9.536], [1.9, 6.575, 12.559], [12.609, 12.933, 7.769], [9.055, 6.088, 7.786], [5.725, 2.042, 1.642], [5.68, 5.966, 10.044], [6.168, 0.841, 5.912], [7.364, 4.551, 5.046], [1.863, 3.027, 2.89], [12.744, 2.25, 5.429]], "S": [[3.058, 0.836, 7.189], [0.71, 11.587, 9.274], [7.159, 10.415, 10.267], [5.36, 4.966, 3.997], [12.821, 11.804, 5.794], [0.676, 5.526, 1.13], [8.366, 7.941, 1.61], [4.695, 10.871, 0.029], [4.1, 9.065, 9.223], [8.986, 1.378, 12.943], [1.949, 11.027, 2.345], [12.359, 10.557, 10.396], [8.917, 5.43, 3.572], [3.488, 4.966, 12.149], [7.974, 8.353, 5.174], [12.717, 3.434, 3.517], [0.854, 8.657, 7.543], [11.82, 12.309, 1.146], [11.691, 8.211, 4.553], [3.107, 7.77, 0.946], [2.63, 10.375, 5.819], [7.497, 6.635, 11.17], [2.496, 8.959, 10.522], [8.534, 1.488, 9.672], [3.278, 2.157, 5.642], [10.735, 6.008, 12.847], [5.984, 12.049, 10.018], [7.643, 12.42, 6.867], [10.729, 6.827, 10.968], [1.721, 6.503, 4.842], [0.892, 3.111, 8.878], [3.981, 4.332, 0.979], [11.294, 3.758, 6.346], [8.204, 9.379, 0.146], [10.534, 12.16, 8.362], [9.354, 4.003, 2.184], [2.512, 6.026, 9.091], [9.725, 10.549, 3.365], [6.289, 2.653, 7.251], [12.343, 4.7, 12.89], [12.067, 1.273, 11.225], [5.057, 1.34, 12.63], [1.681, 4.653, 7.817], [4.535, 8.532, 3.754], [6.248, 3.803, 10.322], [6.619, 12.995, 2.022], [12.755, 9.018, 0.346], [2.416, 1.132, 4.022], [10.179, 8.004, 8.03]], "Sb": [[1.175, 8.699, 2.321], [3.359, 7.986, 5.947], [3.943, 10.906, 3.808], [11.929, 1.714, 0.622], [12.731, 6.824, 6.27], [6.005, 9.056, 12.069], [9.89, 13.046, 11.057], [10.063, 9.487, 5.893], [5.71, 5.982, 1.796], [0.384, 11.2, 12.556]], "Te": [[11.477, 3.237, 8.706], [4.285, 11.295, 8.27], [4.616, 2.438, 9.036], [6.505, 6.766, 7.698], [1.682, 1.727, 0.602], [7.885, 2.076, 4.291], [7.5, 3.965, 0.585], [9.218, 12.609, 1.619], [11.185, 0.219, 4.789]]}}, "notes_on_the_results": {"why_null": "Values of r2scan_gap_ev and hse06_gap_ev that aren't known to be sound are left out."}, "run_times": ["the first learned potential's quench at 0.5 K/ps in LAMMPS, 4 melts to a run, 4 runs (399 to 401 atoms): 5,185 to 7,538 s each on 4 vCPUs (AMD EPYC, Intel Xeon).", "the second learned potential's quench at 0.5 K/ps in LAMMPS, 16 melts to a run: 8,903 s on 16 vCPUs (AMD EPYC).", "the second learned potential's quench of small cells in LAMMPS, 6 cells to a run: 144 s on 8 vCPUs (AMD EPYC).", "r²SCAN-D3 relaxation of the atoms in the DFT code, 6 cells to a run: 210 s on 16 vCPUs (AMD EPYC).", "HSE06 single point, 6 cells to a run: 264 s on 16 vCPUs (Intel Xeon).", "r²SCAN-D3 single point, 6 cells to a run: 74 s on 16 vCPUs (Intel Xeon)."]}